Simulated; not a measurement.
{"formula": "Li4CuAt5", "space_group": "R3m", "property": "Bader charges", "method": {"name": "r²SCAN+rVV10, with Bader's analysis of the density", "program": "our DFT code", "known_error": "In our tests on over 100 crystals, our DFT code's and VASP's mean charges of an element differed by 0.01 e in the median, and by about 0.3 e at most, in perchlorates, where our DFT code's match a calculation with all the electrons."}, "notes": ["Sites are numbered by element in the order of the structure's list, and are given only where an element's atoms differ by 0.05 e or more.", "A Bader charge is not an oxidation state: in a salt it's usually smaller, and in an alloy it also counts how the atoms share the space.", "Our own script averages the atoms' charges, and gives any maximum of the density on a bond between two like atoms of a non-metal or metalloid to those atoms.", "The values leave out spin–orbit coupling.", "The remaining notes are on the crystal's structure and ground state.", "Nearly all the compounds of At from which the hull is built are copies of like elements' compounds, so a missing competing phase is likelier than usual.", "Spin–orbit coupling, left out unless a result names it, is strong in At. In our r²SCAN tests it raised four astatides' formation energies by 0.2 eV per At atom, lowered KAtF₄'s by as much, and narrowed the astatides' gaps by up to 0.9 eV.", "The gap in r²SCAN+rVV10 is typically 20 to 30% too narrow, by our tests.", "With spin–orbit coupling a gap in r²SCAN+rVV10 is usually too narrow, so it needn't be nearer the real one than the gap without."], "structure": {"cell": {"a": 4.553, "c": 56.582}, "sites": [["Li", "3a", 0, 0, 0], ["Li", "3a", 0, 0, 0.1974], ["Li", "3a", 0, 0, 0.4015], ["Li", "3a", 0, 0, 0.5985], ["Cu", "3a", 0, 0, 0.8003], ["At", "3a", 0, 0, 0.1472], ["At", "3a", 0, 0, 0.3514], ["At", "3a", 0, 0, 0.5484], ["At", "3a", 0, 0, 0.7523], ["At", "3a", 0, 0, 0.9499]], "relaxed_in": "r²SCAN+rVV10", "starting_structure": "a guess, made by putting other elements into another crystal's structure, with its cell estimated from like compounds, by learned potentials and a fit to DFT's volumes"}, "values": {"mean_charges_e": {"Li": 0.88, "Cu": 0.29, "At": -0.77}, "charges_of_unlike_sites_e": {"At1": -0.44, "At2": -0.89, "At3": -0.88, "At4": -0.73, "At5": -0.89}, "mean_basin_volumes_Å3": {"Li": 4.2, "Cu": 19.1, "At": 60.3}}, "ground_state": {"method": "r²SCAN+rVV10", "program": "our DFT code", "energy_above_hull_meV_per_atom": 31, "magnetic_order": "none"}, "run_times": {"this_property": ["Our DFT code, r²SCAN+rVV10 single point with Bader charges (10 atoms, 128 k-points): 76 s on 4 vCPUs (Intel Xeon)."]}}